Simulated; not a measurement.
{"reaction": "CuI + SiH4 → Cu(SiH3) + HI", "what": "Silylation in the gas: the SiH3 of SiH4 takes the place of I on Cu, and that leaves with its H.", "about": "One reaction of two uncharged molecules in the gas. The first is a precursor for atomic layer or chemical vapour deposition, a fragment of one or the product of its earlier exchanges, and the other a co-reactant, etchant, by-product or radical that it may meet. Such reactions run where doses overlap, and are only analogues of those on a surface. The reaction was listed by rule, so the same pair may react faster in another way, and its molecules may never have been made. Each is taken as a monomer, though some, such as BH3 and many of Al's, dimerise. Formulas show which atoms are joined, and no multiple bonds.", "method": {"program": "PySCF 2.15.1, in Gaussian basis sets with density fitting. Elements beyond Kr have scalar-relativistic core potentials, and lighter ones no relativity.", "search": "The learned potential OrbMol-v2 searched each molecule's shapes, conformers and spins. It sought the path from random guesses with the bonds half made, and by drawing the free molecules together, and followed each saddle down on both sides. Isomers of one complex are taken to interconvert freely.", "structures": "The lowest few forms of each molecule and the lowest path's saddles were relaxed in ωB97X-D3(BJ), in def2-TZVP with def2-SVP on C and H. So were that path's intermediates, and the reactants' complex and the deepest one where the potential binds them by over 34 kJ/mol, in one whole spin. That functional also gave the harmonic vibrations (by finite differences), the dipoles, the Mayer bond orders and the Hirshfeld charges, whose free atoms are spherical, spin-restricted Hartree–Fock ones.", "energies": "Single points on those structures in def2-TZVPD, with no counterpoise correction. ωB97M-V is the main method, and each molecule has the spin that is lowest in it. Open shells are unrestricted, and so is a singlet saddle, pair's complex or molecule with a partly filled d shell, where ωB97X-D3(BJ) finds that lower. Those states were tested for stability only in that functional, from which the others start. The d⁰ molecules of Cr, Ru and Os were tested too, unless a doubt says otherwise, but are taken as open shells only where all four functionals prefer that by 8 kJ/mol or more, since exact exchange favours it. Other singlet molecules are restricted and untested. r²SCAN has no exact exchange, and usually puts barriers too low. Spin–orbit coupling is left out, but for the levels of free O, OH and halogen atoms, which are from separate first-order PBE0 runs in our DFT code.", "CCSD(T)": "On restricted Hartree–Fock orbitals with a frozen core, in def2-TZVPP, plus MP2's change on going to def2-QZVPP. It isn't extrapolated to a complete basis. Transition metals' outer s and p shells, and the d shells of Ga to Br and In to I, are correlated in these valence bases with no counterpoise correction, which overbinds their saddles and complexes (by up to 26 kJ/mol, or 39%, in a few tests in MP2).", "thermal_terms": "Ideal gases at 1 bar, of rigid rotors with unscaled harmonic vibrations, each in one conformer. The entropy of modes under about 100 cm⁻¹ is damped by Grimme's formula. All the methods share these terms.", "rates": "Transition-state theory from the free reactants over each saddle, with Eckart's tunnelling. That is in series with their meeting, as hard spheres 5 Å across, and with the products' parting, by detailed balance with such a meeting (or for a single product, with its falling apart at kT/h). They're forward rates, in the limit of high pressure, with any complex in a steady state. An error of 10 kJ/mol changes one eightfold at 300 °C. The shared entropies' error can be tenfold too, and isn't in the spread."}, "known_errors": ["Against measurements on small molecules, ωB97M-V missed three of our five marks. Its reaction enthalpies are off by 7 kJ/mol on average (8%) in 27 cases with no transition metal, which passed, and by 20 (24%) in 14 with one, which missed. Its 16 rates of abstraction are off threefold on average, which passed. Its 12 other rates are off twentyfold, and their changes between like cases by 106%, which missed. The worst are its only two of transition metals: Ti(NMe2)4 with NH3 is ten million times too slow, for no known reason, and Fe(CO)4 with H2, which changes spin, 20,000 times too fast. Its 20 activation energies are off by 7 kJ/mol (42%), which missed. In that order CCSD(T), which lacks that Ti case, is off by 6%, 16%, elevenfold, eightfold and 21%. Four more cases have no calculated rate. Nearly all the rates are of silanes and germanes, and none is of Mo, W, Ru, Rh or Ir, nor of an exchange between centres, a silylation, an addition to an oxo or a transfer of O.", "In 47 random cases with a rate, most of them small, a separate search from other random starts gave one over ten times higher in 1 (2%), by 300,000 times, and over ten times lower in 2.", "DFT refines only the potential's lowest saddle for a stage, unless that fails. "], "molecules": {"CuI": {"spin": "singlet", "reacting_bonds": ["Cu–I 2.37 Å, order 1.04"], "charges_e": ["Cu +0.36"], "dipole_D": 5.15, "symmetry_number": 1}, "SiH4": {"spin": "singlet", "reacting_bonds": ["H–Si 1.48 Å, order 0.96"], "dipole_D": 0.0, "symmetry_number": 12}, "Cu(SiH3)": {"spin": "singlet", "reacting_bonds": ["Cu–Si 2.25 Å, order 1.07"], "charges_e": ["Cu +0.23"], "dipole_D": 3.42, "symmetry_number": 3}, "HI": {"spin": "singlet", "reacting_bonds": ["H–I 1.61 Å, order 0.99"], "dipole_D": 0.51, "symmetry_number": 1}}, "reaction_enthalpy_at_298_K_kJ_mol": {"ωB97M-V": 106.7, "PW6B95-D3(BJ)": 102.7, "PBE0-D3(BJ)": 98.7, "r²SCAN-D4": 90.5, "CCSD(T)": 107.3, "range": "16.8 kJ/mol, 17% of their mean size", "signs": "agree"}, "of_which_zero_point_kJ_mol": -6.2, "reaction_entropy_at_298_K_J_mol_K": 11.0, "ωB97M-V_reaction_free_energy_at_1_bar_kJ_mol": {"100 °C": 102.6, "200 °C": 101.2, "300 °C": 99.7, "400 °C": 98.2}, "paths": [{"whole_spin": "singlet", "tries": 192, "path": "The lowest found. A lower one may exist.", "stages": [{"saddle_between": "the reactants' complex and the products' complex, by descents in DFT", "imaginary_mode_cm-1": "833i", "enthalpy_over_the_free_reactants_at_298_K_kJ_mol": {"ωB97M-V": 92.6, "PW6B95-D3(BJ)": 79.3, "PBE0-D3(BJ)": 62.9, "r²SCAN-D4": 22.3, "CCSD(T)": 68.3, "range": "70.3 kJ/mol, 108% of their mean size", "signs": "agree"}, "of_which_zero_point_kJ_mol": -5.5, "entropy_at_298_K_J_mol_K": -107.4, "parting": ["Cu–I 2.46 Å, order 0.82", "H–Si 2.51 Å, order 0.13"], "forming": ["Cu–Si 2.29 Å, order 0.82", "H–I 2.12 Å, order 0.30"], "other_bonds_between_the_two": ["Cu–H 1.48 Å, order 0.56", "I–Si 4.45 Å, order 0.12"], "charge_on_the_first_reactants_atoms_e": 0.16, "structure_Å": "Cu 0.00 0.00 0.00; I -0.84 0.91 -2.12; Si 0.58 0.72 2.10; H -0.47 1.53 2.77; H -0.28 1.45 -0.15; H 0.82 -0.48 2.96; H 1.84 1.52 2.10"}], "lowest_complexes_found": [{"what": "the reactants' complex", "enthalpy_over_the_free_reactants_at_298_K_kJ_mol": {"ωB97M-V": -73.9, "PW6B95-D3(BJ)": -74.5, "PBE0-D3(BJ)": -82.4, "r²SCAN-D4": -103.7, "range": "29.8 kJ/mol, 36% of their mean size", "signs": "agree"}, "entropy_at_298_K_J_mol_K": -107.2, "parting": ["Cu–I 2.38 Å, order 1.07", "H–Si 1.56 Å, order 0.59"], "forming": ["Cu–Si 2.48 Å, order 0.41", "H–I 3.98 Å, order 0.00"], "other_bonds_between_the_two": ["Cu–H 1.63 Å, order 0.36"], "charge_on_the_first_reactants_atoms_e": -0.11}]}], "rates": {"°C": [100, 200, 300, 400], "log10_rate_constant_cm3_per_molecule_and_s": {"ωB97M-V": [-25.1, -22.2, -20.3, -18.9], "PW6B95-D3(BJ)": [-23.6, -20.8, -19.1, -17.9], "PBE0-D3(BJ)": [-22.8, -19.8, -18.0, -16.8], "r²SCAN-D4": [-21.6, -18.9, -17.0, -15.8], "CCSD(T)": [-24.0, -20.7, -18.7, -17.3], "range": [3.5, 3.3, 3.3, 3.1]}, "ωB97M-V_log10_chance_per_collision": [-15.7, -12.9, -11.0, -9.7], "ωB97M-V_limited_at_300_°C_by": "a saddle", "ωB97M-V_tunnelling_factor_at_the_highest_saddle": [1.0, 1.0, 1.0, 1.0]}, "run_times": ["search over shapes, conformers and spins, with the learned potential OrbMol-v2, 4 runs (2 to 5 atoms): 7 to 16 s each on 4 vCPUs (AMD EPYC, Intel Xeon).", "ωB97X-D3(BJ) relaxations and vibrations, and single points in four functionals, in PySCF, 2 runs (2 to 5 atoms): 67 to 77 s each on 16 vCPUs (AMD EPYC).", "ωB97X-D3(BJ) relaxations and vibrations, and single points in four functionals, in PySCF, 2 runs (2 to 5 atoms): 11 to 24 s each on 4 vCPUs (AMD EPYC).", "search for a reaction's path, with the learned potential OrbMol-v2, 2 runs (7 atoms): 153 to 265 s each on 16 vCPUs (AMD EPYC).", "ωB97X-D3(BJ) saddle search and vibrations, and single points in four functionals, in PySCF (7 atoms): 454 s on 8 vCPUs (AMD EPYC).", "ωB97X-D3(BJ) relaxation of a complex, its vibrations, and single points in four functionals, in PySCF (7 atoms): 124 s on 8 vCPUs (AMD EPYC).", "CCSD(T) in a triple-zeta basis, and MP2 in that and a quadruple-zeta one, in PySCF (7 atoms): 538 s on 8 vCPUs (AMD EPYC).", "CCSD(T) in a triple-zeta basis, and MP2 in that and a quadruple-zeta one, in PySCF, 4 runs (2 to 5 atoms): 5 to 81 s each on 4 vCPUs (AMD EPYC)."]}